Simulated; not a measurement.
{"property": "energy of slip along a plane", "host": "Zn", "host_structure": "hcp", "slip": "slip by 1/3[-1 -1 2 3] on (1 1 -2 2)", "series": ["The slip by 1/3[-1 -1 2 3] on (1 1 -2 2) in hcp crystals", "Slip in hcp Zn"], "definition": "It's the generalised stacking-fault energy: the excess over the perfect crystal, for each unit of area, as the crystal above a plane slips on that below. Its highest value is the unstable fault energy, and isn't a dislocation's Peierls barrier. On the straight path the atoms and the cell relax only along the normal. On the free path they also relax sideways, at right angles to the vector. No atom relaxes along the vector, and the plane keeps its smallest cell, so a lower route may exist.", "method": "r²SCAN, with plane waves and PAW, in a leaning periodic cell of 38 atoms with no vacuum, and one slip plane in its 22 Å. The learned potential PET-MAD mapped 187 shifts, up to 1.9 Å to either side of the straight path. Its lowest route gave the free path's starts. The plane waves faded out smoothly about a cutoff of 360 eV, with Gaussian smearing of 0.2 eV, and energies are taken to zero width. It was relaxed on 13×10×3 (generalised) k-points, and its energy is on 18×15×4 (generalised). The DFT code's search for lower electronic states ran on each final structure, on the coarser mesh, and included magnetic ones. PBEsol, RPBE and LDA repeated the highest points as single points on r²SCAN's structures, at 300, 300 and 300 eV. The structures were scaled by 0.995 for PBEsol, 1.032 for RPBE and 0.981 for LDA, which brings the pure host to that functional's own volume. There is no spin–orbit coupling, and no vibration or temperature. Neighbours are listed out to 3.18 Å, or to 1.22 times the nearest one's distance if that is more.", "known_errors": "The energy of slip hasn't been checked against measurements. Cells half as long again moved six curves' tops by 0.3% on average. A search on a wider grid, with about four times the points, found no lower unbroken path for any of 20 curves drawn at random.", "geometry_r2SCAN": {"vector_in_the_printed_cells_ang": [0.0, 5.575, 0.0], "its_length_ang": 5.575, "gap_between_the_atomic_planes_ang": 1.151}, "straight_path": {"highest_energy_mJ_per_m2": {"r2SCAN": 643, "PBEsol": 651, "RPBE": 455, "LDA": 686}, "agreement": "The methods agree on the sign. They span 231, or 38% of their mean size.", "its_share_of_the_vector": 0.75, "steepest_slope_r2SCAN_GPa": 8.92, "curve_r2SCAN": {"share_of_the_vector": [0.062, 0.125, 0.188, 0.25, 0.312, 0.375, 0.438, 0.5, 0.562, 0.625, 0.688, 0.75, 0.812, 0.875, 0.938], "energy_mJ_per_m2": [43.5, 122, 215, 307, 388, 456, 500, 540, 570, 597, 626, 643, 587, 369, 87.6], "restoring_stress_GPa": [1.92, 2.5, 2.72, 2.45, 2.12, 1.63, 1.29, 1.03, 0.73, 0.78, 0.78, -0.2, -3.62, -8.6, -5.7], "expansion_along_the_normal_ang": [0.07, 0.13, 0.18, 0.21, 0.21, 0.18, 0.15, 0.18, 0.22, 0.26, 0.27, 0.25, 0.19, 0.08, -0.02], "shortest_distance_across_the_plane_ang": ["Zn–Zn 2.55", "Zn–Zn 2.53", "Zn–Zn 2.53", "Zn–Zn 2.53", "Zn–Zn 2.57", "Zn–Zn 2.43", "Zn–Zn 2.34", "Zn–Zn 2.30", "Zn–Zn 2.30", "Zn–Zn 2.31", "Zn–Zn 2.33", "Zn–Zn 2.35", "Zn–Zn 2.39", "Zn–Zn 2.45", "Zn–Zn 2.61"]}, "at_the_highest_point_r2SCAN": {"on_the_coarser_mesh_mJ_per_m2": 641, "nearest_inequivalent_atoms": [{"element": "Zn", "height_ang": -5.31, "neighbours_ang": "1 Zn at 2.589, 3 Zn at 2.604, 2 Zn at 2.608, 1 Zn at 2.874, 5 Zn at 2.888", "bader_charge_e": 0.0}, {"element": "Zn", "height_ang": -4.15, "neighbours_ang": "2 Zn at 2.593, 3 Zn at 2.609, 1 Zn at 2.649, 1 Zn at 2.877, 3 Zn at 2.888, 1 Zn at 2.895, 1 Zn at 2.927", "bader_charge_e": 0.0}, {"element": "Zn", "height_ang": -3.03, "neighbours_ang": "1 Zn at 2.522, 3 Zn at 2.592, 2 Zn at 2.638, 1 Zn at 2.813, 2 Zn at 2.875, 2 Zn at 2.887, 1 Zn at 2.918", "bader_charge_e": 0.0}, {"element": "Zn", "height_ang": -1.8, "neighbours_ang": "2 Zn at 2.534, 2 Zn at 2.638, 1 Zn at 2.649, 1 Zn at 2.727, 1 Zn at 2.824, 2 Zn at 2.887, 1 Zn at 2.918, 1 Zn at 2.927", "bader_charge_e": -0.01}, {"element": "Zn", "height_ang": -0.82, "neighbours_ang": "1 Zn at 2.355, 1 Zn at 2.522, 2 Zn at 2.534, 1 Zn at 2.727, 1 Zn at 2.813, 1 Zn at 2.824, 2 Zn at 2.887", "bader_charge_e": 0.01}], "cell_ang": [[4.511, 0.0, 0.0], [0.0, 5.575, 0.0], [-2.255, -1.8, 22.127]], "atoms_ang": ["Zn 0.752 0.481 0.612", "Zn 1.504 3.269 0.612", "Zn 3.007 -0.127 1.760", "Zn 3.759 2.661 1.760", "Zn 0.752 4.840 2.912", "Zn 1.504 2.053 2.912", "Zn 3.007 4.232 4.060", "Zn 3.759 1.444 4.060", "Zn 0.752 3.624 5.212", "Zn 1.504 0.836 5.212", "Zn 3.007 3.016 6.372", "Zn 3.759 0.228 6.372", "Zn 0.752 2.407 7.498", "Zn 1.504 -0.380 7.498", "Zn 3.007 1.799 8.724", "Zn -0.752 4.587 8.724", "Zn 0.752 1.191 9.707", "Zn 1.504 3.979 9.707", "Zn 3.007 -0.811 11.340", "Zn -0.752 1.977 11.340", "Zn 0.752 4.156 12.322", "Zn 1.504 1.368 12.322", "Zn 3.007 3.548 13.549", "Zn -0.752 0.760 13.549", "Zn 0.752 2.939 14.675", "Zn 1.504 0.152 14.675", "Zn -1.504 2.331 15.834", "Zn -0.752 -0.456 15.834", "Zn 0.752 1.723 16.987", "Zn 1.504 -1.065 16.987", "Zn -1.504 1.115 18.135", "Zn -0.752 3.902 18.135", "Zn 0.752 0.507 19.286", "Zn 1.504 3.294 19.286", "Zn -1.504 -0.102 20.435", "Zn -0.752 2.686 20.435", "Zn 0.752 -0.710 21.587", "Zn 1.504 2.078 21.587"]}}, "free_path": {"highest_energy_mJ_per_m2": {"r2SCAN": 537, "PBEsol": 516, "RPBE": 365, "LDA": 551}, "agreement": "The methods agree on the sign. They span 186, or 38% of their mean size.", "its_share_of_the_vector": 0.78, "curve_r2SCAN": {"share_of_the_vector": [0.062, 0.125, 0.188, 0.25, 0.312, 0.375, 0.438, 0.5, 0.562, 0.625, 0.688, 0.75, 0.78, 0.812, 0.875, 0.938], "energy_mJ_per_m2": [43.4, 119, 204, 288, 380, 412, 287, 211, 240, 321, 428, 520, 537, 519, 341, 84.5], "restoring_stress_GPa": [1.89, 2.36, 2.38, 2.49, 2.4, -1.5, -3.84, -0.45, 1.75, 2.84, 3.1, 1.74, 0.18, -2.29, -7.49, -5.42], "expansion_along_the_normal_ang": [0.08, 0.14, 0.19, 0.22, 0.21, 0.16, 0.05, 0.03, 0.08, 0.15, 0.2, 0.22, 0.21, 0.18, 0.08, -0.02], "move_to_the_side_ang": [0.0, 0.0, 0.0, 0.0, 0.0, 0.01, 0.0, 0.0, 0.0, 0.0, 0.0, 0.0, 0.0, 0.0, 0.0, -0.01], "shortest_distance_across_the_plane_ang": ["Zn–Zn 2.55", "Zn–Zn 2.53", "Zn–Zn 2.53", "Zn–Zn 2.54", "Zn–Zn 2.57", "Zn–Zn 2.51", "Zn–Zn 2.50", "Zn–Zn 2.47", "Zn–Zn 2.45", "Zn–Zn 2.46", "Zn–Zn 2.47", "Zn–Zn 2.47", "Zn–Zn 2.48", "Zn–Zn 2.48", "Zn–Zn 2.52", "Zn–Zn 2.63"]}, "at_the_highest_point_r2SCAN": {"on_the_coarser_mesh_mJ_per_m2": 535, "nearest_inequivalent_atoms": [{"element": "Zn", "height_ang": -2.97, "neighbours_ang": "1 Zn at 2.556, 1 Zn at 2.597, 1 Zn at 2.603, 1 Zn at 2.614, 1 Zn at 2.625, 1 Zn at 2.639, 1 Zn at 2.837, 2 Zn at 2.879, 1 Zn at 2.893, 1 Zn at 2.902, 1 Zn at 2.923", "bader_charge_e": 0.01}, {"element": "Zn", "height_ang": -1.84, "neighbours_ang": "1 Zn at 2.515, 1 Zn at 2.556, 1 Zn at 2.594, 1 Zn at 2.603, 1 Zn at 2.639, 1 Zn at 2.704, 2 Zn at 2.857, 1 Zn at 2.870, 1 Zn at 2.924, 1 Zn at 3.021", "bader_charge_e": -0.02}, {"element": "Zn", "height_ang": -0.68, "neighbours_ang": "1 Zn at 2.477, 1 Zn at 2.515, 1 Zn at 2.594, 1 Zn at 2.603, 1 Zn at 2.704, 2 Zn at 2.817, 1 Zn at 2.839, 1 Zn at 3.022, 1 Zn at 3.142", "bader_charge_e": 0.02}, {"element": "Zn", "height_ang": 0.68, "neighbours_ang": "1 Zn at 2.477, 1 Zn at 2.516, 1 Zn at 2.594, 1 Zn at 2.602, 1 Zn at 2.702, 2 Zn at 2.820, 1 Zn at 2.840, 1 Zn at 3.012, 1 Zn at 3.142", "bader_charge_e": 0.02}, {"element": "Zn", "height_ang": 1.84, "neighbours_ang": "1 Zn at 2.517, 1 Zn at 2.557, 1 Zn at 2.593, 1 Zn at 2.604, 1 Zn at 2.638, 1 Zn at 2.700, 2 Zn at 2.860, 1 Zn at 2.873, 1 Zn at 2.918, 1 Zn at 3.012", "bader_charge_e": -0.02}, {"element": "Zn", "height_ang": 1.84, "neighbours_ang": "1 Zn at 2.516, 1 Zn at 2.557, 1 Zn at 2.594, 1 Zn at 2.602, 1 Zn at 2.636, 1 Zn at 2.702, 2 Zn at 2.860, 1 Zn at 2.870, 1 Zn at 2.916, 1 Zn at 3.012", "bader_charge_e": -0.02}], "cell_ang": [[4.511, 0.0, 0.0], [0.0, 5.575, 0.0], [-2.254, -1.632, 22.084]], "atoms_ang": ["Zn 0.750 0.481 0.586", "Zn 1.504 3.269 0.586", "Zn 3.004 -0.127 1.737", "Zn 3.761 2.661 1.737", "Zn 0.747 4.840 2.886", "Zn 1.507 2.053 2.886", "Zn 3.000 4.232 4.036", "Zn 3.765 1.444 4.036", "Zn 0.745 3.624 5.189", "Zn 1.509 0.836 5.189", "Zn 3.007 3.016 6.337", "Zn 3.759 0.228 6.337", "Zn 0.768 2.407 7.503", "Zn 1.487 -0.380 7.502", "Zn 3.071 1.799 8.637", "Zn -0.816 4.587 8.637", "Zn 0.925 1.191 9.799", "Zn 1.330 3.979 9.797", "Zn 3.171 -0.644 11.154", "Zn -0.916 2.144 11.155", "Zn 0.810 4.323 12.313", "Zn 1.447 1.536 12.316", "Zn 3.019 3.715 13.449", "Zn -0.763 0.927 13.449", "Zn 0.749 3.107 14.614", "Zn 1.507 0.319 14.615", "Zn -1.511 2.499 15.762", "Zn -0.744 -0.289 15.762", "Zn 0.745 1.890 16.915", "Zn 1.511 -0.897 16.915", "Zn -1.507 1.282 18.066", "Zn -0.747 4.070 18.066", "Zn 0.750 0.674 19.215", "Zn 1.506 3.461 19.214", "Zn -1.504 0.066 20.366", "Zn -0.750 2.853 20.366", "Zn 0.752 -0.543 21.518", "Zn 1.505 2.245 21.517"]}}, "perfect_crystal_r2SCAN": {"space_group": "P6_3/mmc (194)", "unstrained_cell_to_which_the_indices_refer": {"a_ang": 2.604, "b_ang": 2.604, "c_ang": 4.93, "alpha": 90.0, "beta": 90.0, "gamma": 120.0}, "bulk_modulus_at_fixed_shape_and_sites_GPa": 91, "atoms": [{"element": "Zn", "neighbours_ang": "6 Zn at 2.604, 6 Zn at 2.887", "bader_charge_e": 0.0}]}, "run_times": ["r²SCAN relaxation of the perfect crystal, in the DFT code (2 atoms): 13 s on 8 vCPUs (AMD EPYC).", "a search of paths of slip on the learned potential PET-MAD (22 atoms): 39 s on 16 vCPUs (Intel Xeon).", "r²SCAN single points of the perfect crystal, in the DFT code (38 atoms): 797 s on 8 vCPUs (AMD EPYC 9755).", "r²SCAN relaxations and single points along a slip, in the DFT code, 31 runs (38 atoms): 509 to 2,339 s each on 16 vCPUs (AMD EPYC 9755, Intel Xeon 6975P-C).", "PBEsol search for the perfect crystal's volume, in the DFT code (2 atoms): 23 s on 8 vCPUs (Intel Xeon).", "PBEsol single points on r²SCAN's structures, in the DFT code (38 atoms): 1,122 s on 16 vCPUs (AMD EPYC 9755).", "RPBE search for the perfect crystal's volume, in the DFT code (2 atoms): 33 s on 8 vCPUs (Intel Xeon).", "RPBE single points on r²SCAN's structures, in the DFT code (38 atoms): 41 s on one H100.", "LDA search for the perfect crystal's volume, in the DFT code (2 atoms): 23 s on 8 vCPUs (Intel Xeon).", "LDA single points on r²SCAN's structures, in the DFT code (38 atoms): 999 s on 16 vCPUs (Intel Xeon 6975P-C)."]}